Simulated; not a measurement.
{"material": "Pmmn Cu₃Sn(001) on Pnma BaCO₃(100)", "family": "metals on semiconductors and insulators", "design": {"substrate": "BaCO3", "film": "Cu3Sn", "fit": 1}, "method": "One abrupt interface between two stoichiometric slabs in vacuum, at 0 K, with the film strained to the substrate. Indices are on the axes of each space group's standard setting. Each crystal was relaxed beforehand in r²SCAN+rVV10 in VASP. The learned potential PET-MAD ranked its faces and endings, and with D3 chose the arrangement, and but for magnetic metals and some other magnets set the film's thinning and inner displacements and each slab's far face, which DFT holds as they are. r²SCAN+rVV10 in our DFT code (PAW, 480 eV, dipole correction) relaxed up to 6 Å on each side of the interface, and the same atoms of each slab alone, for up to three pairs of endings. The values are those of the pair with the highest work of separation less the cost of its two cuts, which is the potential's less what the bare slabs gain in DFT. Band edges are those of the unstrained bulk crystals in HSE06, plus any spin–orbit shift from r²SCAN in VASP, lined up by the atoms' potentials in each slab's middle, and followed to the interface along any field there.", "check_against_measurements": {"summary": "The barriers were compared with published measurements on 249 pairs, whatever face was measured and with a pair's two barriers related by its measured gap, and were 0.45 eV off for electrons and 0.53 for holes (root mean square), with the largest misses on wide gaps. Their differences between two substrates under one metal beat predicting none, though for electrons only narrowly without the gaps of over 5 eV, but those between two metals on one substrate didn't: they were 0.44 eV off against 0.38, though 70% of those measured at 0.2 eV or more had the right sign. The works were compared with those of 62 pairs, mostly from liquid drops on ceramics or glass and then raised by 28% (the median by which the solid metals' calculated surface energies exceed their liquids' measured surface tensions), and were 0.76 J/m² too high on average, most of all on nitrides, SiC and diamond, and their differences were worse than predicting none (1.04 against 0.54 J/m²). The dipole is unchecked. Where two metals' barriers were calculated to differ by 0.65 eV or more, the measured difference was typically a third of that, so a ranking of metals is the calculation's, and may not hold in real contacts. The 25 electron barriers that were calculated at 0.6 eV or less, with 1.5 eV or more for holes, were 0.5 eV too low on average. About a fifth of the library was added after this comparison: most of its magnets, ordered alloys and semimetals, every crystal of over 24 atoms, and those with Pr, Nd or a noble gas. Eleven electron barriers with those metals, seven of them Cr's, were then 0.77 eV off, or 0.43 without Cr on BN, which was 2.2 eV too low. Three more were stopped unfinished.", "properties": {"electron barrier": {"bar": "missed, with an error in a change of substrate of 0.63 eV, against a bar of 0.40 and 1.31 for predicting no change", "least_change_taken_as_resolved": "0.65 eV"}, "hole barrier": {"bar": "missed, with an error in a change of substrate of 0.80 eV, against a bar of 0.40 and 1.71 for predicting no change", "least_change_taken_as_resolved": "0.8 eV"}}, "failed": {"a barrier's change between two metals on one substrate": "an error of 0.44 eV, against a bar of 0.40 and 0.38 for predicting no change", "work of separation": "an error in a change of 1.04 J/m², against a bar of 0.45 and 0.54 for predicting no change"}}, "known_limit": "Against measurements of liquid metals on crystals with a gap, this method's works of separation did worse than predicting no change. They are those of ideal, clean faces, and can be many times the measured ones, above all on diamond, SiC and nitrides.", "warnings": ["Nothing tests how far the two crystals would react in time, or whether this interface could be grown. Other faces, endings or oxygen contents can give very different values."], "substrate": {"formula": "BaCO3", "space_group": "Pnma", "lattice_lengths_A": [6.271, 5.323, 8.919], "face": "(100)", "cells_in_the_ending": 1, "outer_planes_before_relaxing": "CO₃, Ba₂ at 1.0 Å, CO₃ at 2.1 Å", "on_the_relaxed_bare_face": "each element's outermost atom lies at a depth of 0.0 Å for C, 0.0 Å for O and 0.9 Å for Ba", "hse06_gap_eV": 6.26, "r2scan_rvv10_gap_without_spin_orbit_coupling_eV": 4.91, "spin_orbit_coupling_included": true, "bare_ionisation_energy_eV": 6.85, "bare_electron_affinity_eV": 0.58}, "film": {"formula": "Cu3Sn", "space_group": "Pmmn", "lattice_lengths_A": [4.282, 5.459, 4.757], "face": "(001)", "cells_in_the_ending": 1, "outer_planes_before_relaxing": "CuSn, Cu₂ at 0.9 Å, Cu₂ at 2.4 Å", "on_the_relaxed_bare_face": "each element's outermost atom lies at a depth of 0.0 Å for Sn and 0.4 Å for Cu", "note": "The lattice lengths are the unstrained crystal's, and the bare levels the strained film's.", "bare_work_function_eV": 4.63}, "fit": "2 cells of Cu₃Sn(001) on 1 of BaCO₃(100), with [010] along [010], in 47.5 Å² and 108 atoms; the film is strained by +4.1% and −2.5% in the plane and −0.9% along its normal", "values": {"electron_barrier_eV": 3.01, "hole_barrier_eV": 3.26, "work_of_separation_J_per_m2": 0.58, "shortest_distance_across_A": 2.22, "interface_dipole_eV": 1.04}, "standard_errors": {}, "definitions": {"electron_barrier_eV": "The substrate's conduction edge less the Fermi level.", "hole_barrier_eV": "The Fermi level less the substrate's valence edge.", "work_of_separation_J_per_m2": "The energy to part the interface into two relaxed slabs, with the film still strained.", "shortest_distance_across_A": "The shortest distance between an atom of the substrate and one of the film.", "interface_dipole_eV": "How far joining raises the film's levels against the substrate's, from where a common vacuum level puts them."}, "search": ["the learned potential PET-MAD, with D3's dispersion, relaxed 32 placings, and has a work of separation of 0.64 J/m² for this one", "BaCO₃ ends, before relaxing and in one cell of its face, in CO₃, Ba₂ at 1.0 Å, CO₃ at 2.1 Å", "Cu₃Sn ends, before relaxing and in one cell of its face, in CuSn, Cu₂ at 0.9 Å, Cu₂ at 2.4 Å"], "other_endings": [], "bonding": "shortest distance across 2.22 Å (Cu–O, the film's atom first); contacts within 1.17 times their covalent radii and 0.7 Å of both atoms' shortest: Cu–O 2.1 per nm² at 2.22 Å, Sn–O 2.1 per nm² at 2.34 Å, Cu–Ba 6.3 per nm² at 3.70–4.02 Å, Sn–Ba 4.2 per nm² at 3.82–3.91 Å", "structure": {"cell_A": [[5.323, 0.0, 0.0], [0.0, 8.919, 0.0], [0.0, 0.0, 46.08]], "symbols": "O O C O Ba Ba O C O O O O C O Ba Ba O C O O C O O O Ba Ba O C O O O O C O Ba Ba O C O O O O C O Ba Ba O C O O C O O O Ba Ba O C O O Sn Cu Cu Cu Cu Cu Cu Sn Sn Cu Cu Cu Cu Cu Cu Sn Sn Cu Cu Cu Cu Cu Cu Sn Sn Cu Cu Cu Cu Cu Cu Sn Sn Cu Cu Cu Cu Cu Cu Sn Sn Cu Cu Cu Cu Cu Cu Sn", "substrate_atoms": 60, "positions_from_the_learned_potential_A": [[0.22, 1.58, 6.95], [2.45, 1.58, 6.97], [1.33, 2.24, 6.93], [1.34, 3.52, 6.94], [1.33, 8.27, 7.89], [3.99, 3.58, 7.79], [3.99, 8.02, 8.78], [3.99, 6.72, 8.79], [5.11, 6.09, 8.77], [2.87, 6.09, 8.76], [0.22, 2.82, 9.98], [2.45, 2.82, 9.99], [1.33, 2.18, 9.98], [1.33, 0.89, 10.02], [1.33, 5.2, 10.9], [3.99, 0.74, 11.01], [3.99, 5.34, 11.96], [3.99, 6.64, 12.01], [5.11, 7.28, 12.01], [2.87, 7.28, 12.01], [1.33, 2.28, 13.06], [0.21, 1.63, 13.06], [2.45, 1.63, 13.06], [1.33, 3.58, 13.11], [1.33, 8.17, 14.08], [3.99, 3.71, 14.13], [3.99, 8.04, 15.09], [3.99, 6.74, 15.14], [5.11, 6.09, 15.14], [2.87, 6.09, 15.14], [0.21, 2.82, 16.2], [2.45, 2.82, 16.2], [1.33, 2.18, 16.2], [1.33, 0.88, 16.25], [1.33, 5.21, 17.21], [3.99, 0.75, 17.27], [3.99, 5.34, 18.23], [3.99, 6.64, 18.28], [5.11, 7.28, 18.28], [2.87, 7.28, 18.28], [0.21, 1.63, 19.34], [2.45, 1.63, 19.34], [1.33, 2.28, 19.34], [1.33, 3.57, 19.41], [1.33, 8.19, 20.32], [3.99, 3.7, 20.37], [3.99, 8.03, 21.45], [3.99, 6.74, 21.39], [5.11, 6.1, 21.33], [2.88, 6.1, 21.34], [1.3, 2.09, 22.56], [0.19, 2.74, 22.53], [2.43, 2.72, 22.51], [1.29, 0.81, 22.69], [1.36, 5.14, 23.36], [3.94, 0.72, 23.6], [4.01, 5.31, 24.05], [4.01, 6.52, 24.35], [5.15, 7.19, 24.4], [2.93, 7.18, 24.61], [2.89, 5.22, 39.15], [0.24, 5.21, 38.79], [1.55, 2.99, 38.27], [4.24, 2.99, 38.27], [1.59, 5.21, 36.72], [4.2, 5.22, 36.72], [2.89, 2.99, 36.1], [0.23, 2.99, 35.9], [2.9, 5.22, 34.4], [0.23, 5.22, 34.24], [1.57, 2.99, 33.54], [4.22, 2.99, 33.54], [1.56, 5.22, 32.05], [4.23, 5.22, 32.05], [2.9, 2.97, 31.34], [0.24, 2.98, 31.23], [2.89, 5.18, 29.71], [0.24, 5.23, 29.59], [1.52, 2.99, 28.87], [4.28, 2.99, 28.86], [1.55, 5.22, 27.36], [4.23, 5.23, 27.4], [2.9, 3.02, 26.79], [0.24, 3.02, 26.41], [2.89, 0.76, 39.15], [0.24, 0.75, 38.79], [1.55, 7.44, 38.27], [4.24, 7.45, 38.27], [1.59, 0.76, 36.72], [4.2, 0.76, 36.72], [2.89, 7.45, 36.1], [0.23, 7.45, 35.9], [2.9, 0.76, 34.4], [0.23, 0.76, 34.24], [1.57, 7.45, 33.54], [4.22, 7.45, 33.54], [1.56, 0.76, 32.05], [4.23, 0.76, 32.05], [2.9, 7.45, 31.36], [0.23, 7.46, 31.23], [2.91, 0.77, 29.68], [0.25, 0.74, 29.51], [1.61, 7.43, 28.96], [4.2, 7.44, 28.91], [1.61, 0.83, 27.31], [4.22, 0.82, 27.31], [2.88, 7.48, 26.75], [0.26, 7.53, 26.63]], "relaxed_positions_A": [[0.22, 1.58, 6.95], [2.45, 1.58, 6.97], [1.33, 2.24, 6.93], [1.34, 3.52, 6.94], [1.33, 8.27, 7.89], [3.99, 3.58, 7.79], [3.99, 8.02, 8.78], [3.99, 6.72, 8.79], [5.11, 6.09, 8.77], [2.87, 6.09, 8.76], [0.22, 2.82, 9.98], [2.45, 2.82, 9.99], [1.33, 2.18, 9.98], [1.33, 0.89, 10.02], [1.33, 5.2, 10.9], [3.99, 0.74, 11.01], [3.99, 5.34, 11.96], [3.99, 6.64, 12.01], [5.11, 7.28, 12.01], [2.87, 7.28, 12.01], [1.33, 2.28, 13.06], [0.21, 1.63, 13.06], [2.45, 1.63, 13.06], [1.33, 3.58, 13.11], [1.33, 8.17, 14.08], [3.99, 3.71, 14.13], [3.99, 8.04, 15.09], [3.99, 6.74, 15.14], [5.11, 6.09, 15.14], [2.87, 6.09, 15.14], [0.21, 2.82, 16.2], [2.45, 2.82, 16.2], [1.33, 2.18, 16.2], [1.33, 0.88, 16.25], [1.33, 5.21, 17.21], [3.99, 0.75, 17.27], [3.99, 5.34, 18.23], [3.99, 6.64, 18.28], [5.11, 7.28, 18.28], [2.87, 7.28, 18.28], [0.21, 1.63, 19.34], [2.45, 1.63, 19.34], [1.33, 2.28, 19.34], [1.33, 3.57, 19.39], [1.33, 8.18, 20.36], [3.99, 3.7, 20.41], [3.99, 8.03, 21.43], [3.99, 6.74, 21.37], [5.11, 6.1, 21.3], [2.88, 6.1, 21.32], [1.31, 2.08, 22.53], [0.2, 2.72, 22.46], [2.44, 2.71, 22.48], [1.31, 0.8, 22.68], [1.37, 5.13, 23.39], [3.96, 0.71, 23.64], [4.02, 5.3, 23.98], [4.01, 6.53, 24.28], [5.15, 7.19, 24.34], [2.93, 7.18, 24.54], [2.9, 5.21, 39.15], [0.24, 5.21, 38.79], [1.56, 2.98, 38.27], [4.25, 2.98, 38.27], [1.6, 5.21, 36.72], [4.21, 5.21, 36.72], [2.9, 2.98, 36.1], [0.24, 2.98, 35.9], [2.9, 5.21, 34.4], [0.24, 5.21, 34.24], [1.58, 2.98, 33.54], [4.23, 2.98, 33.54], [1.57, 5.21, 32.05], [4.24, 5.21, 32.05], [2.9, 2.97, 31.35], [0.24, 2.97, 31.21], [2.91, 5.17, 29.68], [0.25, 5.22, 29.61], [1.52, 2.97, 28.82], [4.3, 2.99, 28.82], [1.55, 5.21, 27.38], [4.26, 5.22, 27.39], [2.92, 3.01, 26.78], [0.26, 3.01, 26.37], [2.9, 0.75, 39.15], [0.24, 0.75, 38.79], [1.56, 7.44, 38.27], [4.25, 7.44, 38.27], [1.6, 0.75, 36.72], [4.21, 0.75, 36.72], [2.9, 7.44, 36.1], [0.24, 7.44, 35.9], [2.9, 0.75, 34.4], [0.24, 0.75, 34.24], [1.58, 7.44, 33.54], [4.23, 7.44, 33.54], [1.57, 0.75, 32.05], [4.24, 0.75, 32.05], [2.9, 7.44, 31.35], [0.24, 7.45, 31.22], [2.92, 0.78, 29.67], [0.25, 0.73, 29.53], [1.62, 7.44, 28.93], [4.21, 7.43, 28.89], [1.6, 0.8, 27.31], [4.24, 0.79, 27.33], [2.89, 7.47, 26.73], [0.26, 7.5, 26.62]], "largest_force_eV_per_A": 0.204}, "run_times": ["structure search with the learned potential PET-MAD and D3 (108 atoms): 287 s on 16 vCPUs (AMD EPYC).", "r²SCAN+rVV10 potentials and edges of a bulk crystal in our DFT code (20 atoms): 6 s on 16 vCPUs (AMD EPYC).", "HSE06 band edges of a bulk crystal in our DFT code (20 atoms): 8 s on 16 vCPUs (AMD EPYC).", "r²SCAN+rVV10 relaxation of a slab in our DFT code, 3 runs (48 to 108 atoms): 49 to 625 s each on 16 vCPUs (AMD EPYC, Intel Xeon).", "r²SCAN+rVV10 single point of a slab in our DFT code, 3 runs (48 to 108 atoms): 49 to 326 s each on 16 vCPUs (AMD EPYC, Intel Xeon)."]}